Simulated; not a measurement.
{"formula": "La3MgAlSe7", "space_group": "P6_3", "property": "effective masses", "method": {"name": "r²SCAN+rVV10 without spin–orbit coupling or phonons, as the bare bands' conductivity masses, averaged over each edge's carriers at 300 K", "program": "The DFT code and BoltzTraP2 26.3.1", "known_error": "In our tests against HSE06 with spin–orbit coupling, r²SCAN's mean masses were 8% off for the electrons of 12 semiconductors and 13% off for the holes of nine, which were mostly too light."}, "notes": ["A carrier's mass is the harmonic mean over directions.", "The distance to the next band is the least at one k-point, among the states within 0.1 eV of the edge.", "The remaining notes are on the crystal's structure and ground state.", "The gap in r²SCAN+rVV10 is typically 20 to 30% too narrow, by our tests."], "values": {"electron_mass_mₑ": 1.1, "electron_masses_by_direction_mₑ": {"in the ab plane": 0.95, "along c": 1.4}, "electron_density_of_states_mass_mₑ": 1.5, "effective_density_of_conduction_states_at_300_K_per_cm3": 4.7e+19, "conduction_bottom_at": "K", "distance_to_the_next_conduction_band_eV": 0.17, "hole_mass_mₑ": 1.1, "hole_masses_by_direction_mₑ": {"in the ab plane": 1.2, "along c": 0.94}, "hole_density_of_states_mass_mₑ": 1.8, "effective_density_of_valence_states_at_300_K_per_cm3": 6e+19, "valence_top_at": "Γ", "distance_to_the_next_valence_band_eV": 0.0}, "structure": {"cell": {"a": 10.569, "c": 6.402}, "sites": [["La", "6c", 0.1482, 0.3764, 0], ["Mg", "2a", 0, 0, 0.2935], ["Al", "2b", "1/3", "2/3", 0.4159], ["Se", "2b", "1/3", "2/3", 0.7833], ["Se", "6c", 0.0945, 0.5738, 0.2728], ["Se", "6c", 0.0965, 0.2405, 0.5509]], "relaxed_in": "r²SCAN+rVV10", "starting_structure": "a guess, made by putting other elements into another crystal's structure, and relaxing or resizing it with learned potentials"}, "ground_state": {"method": "r²SCAN+rVV10", "program": "dft", "energy_above_hull_meV_per_atom": 0, "magnetic_order": "none"}, "run_times": {"this_property": ["r²SCAN+rVV10 single point with band energies, 6 runs (24 atoms, 36 k-points): from 14 s (bands at 6 k-points) to 2.5 min (bands at 320 k-points) on 16 vCPUs (AMD EPYC), summing to 7.7 min.", "r²SCAN+rVV10 single point with band energies (24 atoms, 36 k-points, bands at 1 k-point): 22 s on 4 vCPUs (AMD EPYC).", "BoltzTraP2, band interpolation and Boltzmann transport (24 atoms, 10 bands, 191 irreducible k-points): 10 s on 4 vCPUs (AMD EPYC).", "Together these used 2.1 vCPU-hours."]}}